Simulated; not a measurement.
{"title": "Ordered monolayers of R–OH (R = dodecyl) on bare Al(111)", "method": "Plane-wave PAW DFT in VASP 6.6.1, at 0 K with no vibrations. rev-vdW-DF2 relaxed the structures, and r²SCAN+rVV10, optB88-vdW and BEEF-vdW are single points on those. The three vdW-DFs use VASP's recommended PAW datasets at 500 eV, and r²SCAN+rVV10 harder ones at 600 eV. The single points have real-space projectors, a dipole correction and on a metal a finer mesh of k-points than the relaxations. Smearing is Gaussian, of 0.15 eV on a metal and otherwise 0.03, and energies are extrapolated to none. At each density, rigid molecules with extended chains were packed from random starts, the learned potential PET-MAD-S with D3 relaxed and varied the best of those, and DFT relaxed the lowest few. The free molecule is the lowest of up to four conformers, with its chain extended. Where a layer seemed to lie too high it had a further start, which was built from a like layer with another tail or on a like face, or came from a longer search on the potential.", "known_errors": "This kind of calculation missed our marks against measured monolayers, each of which was compared at its measured density, or else at the one with the lowest energy per molecule. For 33 layers the change of work function was off by 0.5 to 0.6 eV (69 to 87%, by the functional), mostly too negative, which is about as poor as guessing one value. Only 8 of those were measured from a clean face, and there rev-vdW-DF2 was off by 0.4 eV (56%). The tilts of 22 were off by 23° (109%), mostly too large. The thicknesses of 13 were off by 18%, and the densities of 18 by 19%, both mostly too small. The energies are unchecked. A second, harder search of 55 random layers found a packing over 0.1 eV lower for 3 of them, by up to 0.3 eV (16%). It moved their changes of work function, which depend strongly on the packing, by about 0.14 eV (12%) on average, and by up to 1.6 eV. Finer k-points moved 16 layers' energies by at most 0.02 eV (0.3% on average). The layer is a perfect crystal with at most three molecules in its cell, on a flat face. So small a cell can space the heads unevenly, which overstates a layer's crowding. A real layer has disordered chains, domains and pinholes, and may rebuild the face, as thiolates do on Cu, Ag and Au by binding adatoms. The search started from the stated form of the head, with acidic protons free to move, so another form may be lower. No barrier to forming the layer, or to its falling apart, was calculated. The energies leave out the entropy that a gas loses on binding, and any solvent, so they don't by themselves say which density forms. ", "face": {"name": "bare Al(111)", "made": "The slab was cut from the bulk crystal, with 4 atomic layers. The lowest 2 are held at the bulk's places. It keeps the lattice constants of r²SCAN+rVV10, and was relaxed again in each layer's own cell.", "known_error": "This slab is thin: in single points with six more planes, three layers bound 0.05 to 0.14 eV (3 to 4%) more weakly, and their changes of work function were up to 0.1 eV (8%) more negative."}, "molecule": {"formula": "C₁₂H₂₆O", "smiles": "OCCCCCCCCCCCC", "R": "dodecyl"}, "equation": "R–OH → RO* + ½ H₂", "notation": "* marks what is on the face, and a negative energy is downhill from the clean face and the gas. A tilt is from the face's normal, and the thickness runs from the clean face's highest atom to each molecule's highest, both other than H, and is averaged over the cell's molecules. The change of work function is that of the vacuum level over the face, against that under the slab.", "layers": [{"molecules_per_nm²": 4.84, "area_per_molecule_Å²": 20.7, "molecules_in_the_cell": 1, "k_points": "10×10", "energy_of_the_equation_per_molecule_eV": {"rev-vdW-DF2": -2.04, "r²SCAN+rVV10": -1.88, "optB88-vdW": -2.6, "BEEF-vdW": -1.54}, "energy_per_area_in_rev-vdW-DF2_eV_per_nm²": -9.9, "change_of_work_function_eV": {"rev-vdW-DF2": -1.7, "r²SCAN+rVV10": -1.78, "optB88-vdW": -1.67, "BEEF-vdW": -1.65}, "work_function_of_the_clean_slab_eV": {"rev-vdW-DF2": 4.32, "r²SCAN+rVV10": 4.21, "optB88-vdW": 4.26, "BEEF-vdW": 4.32}, "tilt_of_each_tail_degrees": [35], "thickness_Å": 14.2, "gauche_bonds_within_the_cell's_tails": 0, "each_molecule's_bonds_to_the_face_Å": ["O–Al 1.95, O–Al 1.95"], "packings_relaxed_with_the_potential": 51, "DFT's_other_packings_above_it_eV_per_molecule": [0.04, 0.1, 0.1]}, {"molecules_per_nm²": 4.15, "area_per_molecule_Å²": 24.1, "molecules_in_the_cell": 2, "k_points": "4×9", "energy_of_the_equation_per_molecule_eV": {"rev-vdW-DF2": -2.1, "r²SCAN+rVV10": -2.01, "optB88-vdW": -2.6, "BEEF-vdW": -1.83}, "energy_per_area_in_rev-vdW-DF2_eV_per_nm²": -8.7, "change_of_work_function_eV": {"rev-vdW-DF2": -0.84, "r²SCAN+rVV10": -0.88, "optB88-vdW": -0.81, "BEEF-vdW": -0.76}, "work_function_of_the_clean_slab_eV": {"rev-vdW-DF2": 4.23, "r²SCAN+rVV10": 4.15, "optB88-vdW": 4.21, "BEEF-vdW": 4.27}, "tilt_of_each_tail_degrees": [41, 42], "thickness_Å": 13.2, "gauche_bonds_within_the_cell's_tails": 0, "each_molecule's_bonds_to_the_face_Å": ["O–Al 2.01, O–Al 2.04, O–Al 2.08", "O–Al 1.76"], "packings_relaxed_with_the_potential": 80, "DFT's_other_packings_above_it_eV_per_molecule": [0.05, 0.06]}, {"molecules_per_nm²": 3.63, "area_per_molecule_Å²": 27.6, "molecules_in_the_cell": 1, "k_points": "7×8", "energy_of_the_equation_per_molecule_eV": {"rev-vdW-DF2": -2.03, "r²SCAN+rVV10": -1.94, "optB88-vdW": -2.5, "BEEF-vdW": -1.74}, "energy_per_area_in_rev-vdW-DF2_eV_per_nm²": -7.4, "change_of_work_function_eV": {"rev-vdW-DF2": -1.38, "r²SCAN+rVV10": -1.46, "optB88-vdW": -1.36, "BEEF-vdW": -1.33}, "work_function_of_the_clean_slab_eV": {"rev-vdW-DF2": 4.3, "r²SCAN+rVV10": 4.17, "optB88-vdW": 4.23, "BEEF-vdW": 4.29}, "tilt_of_each_tail_degrees": [49], "thickness_Å": 12.1, "gauche_bonds_within_the_cell's_tails": 0, "each_molecule's_bonds_to_the_face_Å": ["O–Al 1.94, O–Al 1.96"], "packings_relaxed_with_the_potential": 64, "DFT's_other_packings_above_it_eV_per_molecule": [0.04, 0.07]}], "between_the_densities": {"molecules_per_nm²_with_the_lowest_energy_per_molecule": {"rev-vdW-DF2": 4.15, "r²SCAN+rVV10": 4.15, "optB88-vdW": 4.15, "BEEF-vdW": 4.15}, "one_density_is_within_0.05_eV_of_the_lowest_in_every_method": true, "energy_of_each_added_molecule_eV": {"from 3.63 to 4.15 per nm²": {"rev-vdW-DF2": -2.6, "r²SCAN+rVV10": -2.5, "optB88-vdW": -3.3, "BEEF-vdW": -2.5}, "from 4.15 to 4.84 per nm²": {"rev-vdW-DF2": -1.7, "r²SCAN+rVV10": -1.1, "optB88-vdW": -2.6, "BEEF-vdW": 0.2}}, "note": "An added molecule's energy is a small difference between two layers, which magnifies their errors several times."}, "structure_of_one_layer": {"molecules_per_nm²": 4.84, "cell_Å": [[-4.23, -2.442, 0.0], [0.0, -4.885, 0.0], [0.0, 0.0, 42.0]], "atoms_Å": ["Al -2.82 -3.26 1.00 held", "Al -1.41 -4.07 3.30 held", "Al -0.00 0.06 5.63", "Al -3.34 -3.56 7.85", "Al -1.41 -0.81 1.00 held", "Al 0.00 -1.63 3.30 held", "Al -2.77 -4.92 5.62", "Al -1.99 -1.09 8.53", "Al 0.00 -3.26 1.00 held", "Al -2.82 -1.63 3.30 held", "Al -1.34 -2.41 6.15", "Al -0.53 -3.61 8.56", "O -5.51 -4.80 9.84", "C -4.91 -4.41 11.09", "C -5.86 -3.53 11.89", "C -5.30 -3.10 13.24", "C -6.25 -2.16 13.99", "C -5.74 -1.72 15.35", "C -6.70 -0.77 16.07", "C -6.20 -0.32 17.44", "C -7.16 0.63 18.15", "C -6.67 1.08 19.53", "C -7.63 2.01 20.24", "C -7.15 2.45 21.63", "C -8.13 3.38 22.34", "H -3.96 -3.86 10.89", "H -4.66 -5.33 11.65", "H -6.10 -2.63 11.28", "H -6.82 -4.07 12.02", "H -4.33 -2.60 13.10", "H -5.10 -4.00 13.87", "H -6.44 -1.27 13.35", "H -7.23 -2.66 14.11", "H -4.75 -1.22 15.23", "H -5.55 -2.60 15.99", "H -6.88 0.12 15.43", "H -7.68 -1.27 16.18", "H -6.02 -1.21 18.08", "H -5.22 0.18 17.33", "H -8.15 0.13 18.26", "H -7.35 1.51 17.52", "H -5.68 1.58 19.42", "H -6.48 0.19 20.16", "H -7.81 2.91 19.62", "H -8.62 1.52 20.34", "H -6.17 2.95 21.53", "H -6.97 1.56 22.25", "H -8.31 4.29 21.75", "H -9.11 2.89 22.49", "H -7.76 3.69 23.33"]}, "run_times": ["rev-vdW-DF2 relaxation of a molecule in VASP, with the learned potential PET-MAD-S choosing the steps, 2 runs (39 atoms): 307 to 348 s each on 32 vCPUs (AMD EPYC).", "single points of a molecule in VASP, in rev-vdW-DF2, optB88-vdW, BEEF-vdW (39 atoms): 486 s on 32 vCPUs (AMD EPYC).", "single points of a molecule in VASP, in r²SCAN+rVV10 (39 atoms): 448 s on 32 vCPUs (AMD EPYC).", "rev-vdW-DF2 relaxation of a molecule in VASP, with the learned potential PET-MAD-S choosing the steps (2 atoms): 160 s on 8 vCPUs (AMD EPYC).", "single points of a molecule in VASP, in rev-vdW-DF2, optB88-vdW, BEEF-vdW (2 atoms): 206 s on 8 vCPUs (AMD EPYC).", "single points of a molecule in VASP, in r²SCAN+rVV10 (2 atoms): 183 s on 8 vCPUs (AMD EPYC).", "search over packings with the learned potential PET-MAD-S and D3, 2 runs (50 to 54 atoms): 138 to 214 s each on 16 vCPUs (AMD EPYC).", "rev-vdW-DF2 relaxation in VASP, with the learned potential PET-MAD-S choosing the steps, 11 runs (12 to 50 atoms): 416 to 1,376 s each on 16 vCPUs (AMD EPYC).", "single points in VASP, in rev-vdW-DF2, optB88-vdW, BEEF-vdW, 5 runs (12 to 50 atoms): 534 to 1,269 s each on 16 vCPUs (AMD EPYC).", "single points in VASP, in r²SCAN+rVV10, 6 runs (12 to 104 atoms): 419 to 5,145 s each on 32 vCPUs (AMD EPYC, Intel Xeon).", "single points in VASP, in rev-vdW-DF2, with spin (50 atoms): 694 s on 16 vCPUs (AMD EPYC).", "search over packings with the learned potential PET-MAD-S and D3 (104 atoms): 627 s on 32 vCPUs (AMD EPYC).", "rev-vdW-DF2 relaxation in VASP, with the learned potential PET-MAD-S choosing the steps, 6 runs (54 to 104 atoms): 343 to 3,211 s each on 32 vCPUs (AMD EPYC, Intel Xeon).", "single points in VASP, in rev-vdW-DF2, optB88-vdW, BEEF-vdW, 3 runs (54 to 104 atoms): 1,215 to 1,361 s each on 32 vCPUs (AMD EPYC, Intel Xeon).", "single points in VASP, in rev-vdW-DF2, with spin, 2 runs (54 to 104 atoms): 259 to 842 s each on 32 vCPUs (AMD EPYC)."]}